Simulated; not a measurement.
{"material": "Fm-3m MgO(100) on Fm-3m LaAs(100)", "family": "junctions of semiconductors and insulators", "design": {"substrate": "LaAs", "film": "MgO", "fit": 1}, "method": "Our DFT code. r²SCAN+rVV10 with PAW at 480 eV and a dipole correction, on two stoichiometric slabs that meet at one interface, in vacuum. A metal's slab is about 12 Å thick, and another's about 18 to 22 Å, or less in the densest crystals. The learned potential PET-MAD, with D3, thins the strained film, relaxes each slab's far face, and searches the placings of a few stored endings. It moves a magnetic metal, and some other magnets, only as a whole, and those thin as a usual metal does. For up to three pairs of endings, DFT then relaxes up to 6 Å on each side of the interface, with the rest of the film rigid, and the same atoms of each slab alone. The values are those of the pair with the highest work of separation less the cost of its two cuts, which is the potential's less what the bare slabs gain in DFT. Band edges are the unstrained bulk crystals' in HSE06, plus spin–orbit shifts from r²SCAN in VASP where an element is as heavy as Cu (in a magnet, only with Se, Br, Te or I). They are lined up by the atoms' potentials in each slab's middle, and followed to the interface along any field there. Where a metal's carriers enter r²SCAN's own bands, they are read just behind the relaxed atoms. The crystals were relaxed once beforehand in VASP's r²SCAN+rVV10, and PET-MAD ranked their faces.", "check_against_measurements": {"summary": "The valence offsets were compared with published measurements on 103 pairs, whatever face was measured, and the conduction offsets on 40, many of them derived from measured gaps. They were 0.91 and 0.93 eV off (root mean square). Half of the valence offsets were within 0.38 eV, but 19 missed by over 1 eV, and the worst by 3.9 eV. Sorted afterwards, those with a face that is said to be made neutral by a partly filled plane, or with a warning of a field, did no better than predicting no change, and those with a gap of over 6 eV were about 1.2 eV off. The work and the dipole are unchecked. About a fifth of the library was added after this comparison: most of its magnets, ordered alloys and semimetals, every crystal of over 24 atoms, and those with Pr, Nd or a noble gas.", "properties": {"valence offset": {"bar": "missed, with a mean error in a change of 0.92 eV, against a bar of 0.35 and 1.76 for predicting no change", "least_change_taken_as_resolved": "0.95 eV"}, "conduction offset": {"bar": "missed, with a mean error in a change of 0.70 eV, against a bar of 0.35 and 1.42 for predicting no change", "least_change_taken_as_resolved": "0.95 eV"}}}, "known_limit": "Our DFT code often warns that a k-mesh, which is shifted off Γ, lacks the crystal's symmetry. For 107 bulk crystals with that warning, the HSE06 gaps were within 0.1 eV of VASP's. Its effect on the slabs is untested.", "no_result": "LaAs has no gap in HSE06 with spin–orbit coupling.", "run_times": ["structure search with the learned potential PET-MAD and D3 (226 atoms): 266 s on 16 vCPUs (AMD EPYC).", "r²SCAN+rVV10 potentials and edges of a bulk crystal in our DFT code, 2 runs (2 atoms): 5 to 6 s each on 16 vCPUs (AMD EPYC, Intel Xeon).", "HSE06 band edges of a bulk crystal in our DFT code, 2 runs (2 atoms): 4 to 5 s each on 16 vCPUs (AMD EPYC)."]}